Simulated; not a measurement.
{"series": "Selective deposition: MoCl₅ [molybdenum pentachloride] on a layer of each inhibitor on amorphous HfO₂ with 6.7 F per nm²", "what_changes": "the inhibitor", "about": "These values are gathered from the members' own records, and the series may have further members that aren't given here. A pair of members is compared in the methods that have both. The methods disagree on it if two put it in opposite orders, each by more than any stated margin, and it's otherwise too close to tell if one is within that margin. Signs are counted likewise. A percentage is null where the mean size is within the margin. Agreement between methods doesn't show that they're right.", "quantities": [{"quantity": "the whole precursor's adsorption energy on the full layer, in eV", "methods_and_checks": ["Plane-wave PAW DFT on slabs in the DFT code. Learned potentials proposed the structures, r²SCAN+rVV10 converged them, and any other method is a single point on those. Energies have no zero-point terms. Each member has the fastest of its searched reactions, by transition-state theory at 250 °C and 10 Pa, so the sort can change along the series. A product can fall back until its by-product leaves, or until a further step uses it up, which is assumed to take a second. An H atom that splits off an arriving molecule on a metal is assumed not to return. The layer is one packing in a small periodic cell, on an ideal slab, and a missing molecule repeats in every cell. A real layer has a range of gaps, and boundaries and dirt, and can spread aside to make room. A co-reactant can also change it, as by hydrolysing a silane's remaining ligands. So these numbers don't say whether a real film grows. No barrier in a layer has been checked against a measurement. Forty cases on layers were searched again, from another seed and with twice the effort. In r²SCAN+rVV10, 76 bound states moved by 0.06 eV on average (5% of the binding), and three were lower by 0.2 to 0.9 eV. 126 reactions' tops moved by 0.15 eV (13% of their mean distance from the gas's level): 12 were lower by 0.2 to 1.3 eV, and 14 higher by 0.2 to 1.0. So the fastest rate at 250 °C moved over a hundredfold on 17 of 75 faces. Both searches share their potentials and their rules for sites, and can miss the same path. These are calculated steps on ideal slabs, and no forecast of whether or where a film grows, even where the methods agree. A rule that we built on such steps called 22 of 50 published cases of selective deposition rightly (44%), where always saying “no selectivity” gets 25."], "members": [{"member": "BuSH [butanethiol]", "r²SCAN+rVV10": -0.77, "rev-vdW-DF2": -0.7, "optB88-vdW": -0.96, "HSE06-D3(BJ)": -0.8}, {"member": "SiMe₃(NMe₂) [(dimethylamino)trimethylsilane]", "r²SCAN+rVV10": -0.96, "rev-vdW-DF2": -0.79, "optB88-vdW": -1.07, "HSE06-D3(BJ)": -1.22}], "agreement": {"margin": 0.1, "all methods": {"on_each_member's_sign": {"agree": 2, "disagree": 0}, "on_each_pair's_order": {"agree": 0, "disagree": 0, "too_close_to_tell": 1}}, "rev-vdW-DF2 against r²SCAN+rVV10": {"on_each_member's_sign": {"agree": 2, "disagree": 0}, "on_each_pair's_order": {"agree": 0, "disagree": 0, "too_close_to_tell": 1}, "mean_difference": 0.12, "mean_absolute_difference_as_percent_of_the_mean_size": 13.9, "mean_absolute_difference_in_changes_between_members_as_percent_of_their_mean_size": 52.6}, "optB88-vdW against r²SCAN+rVV10": {"on_each_member's_sign": {"agree": 2, "disagree": 0}, "on_each_pair's_order": {"agree": 1, "disagree": 0}, "mean_difference": -0.15, "mean_absolute_difference_as_percent_of_the_mean_size": 17.3, "mean_absolute_difference_in_changes_between_members_as_percent_of_their_mean_size": 42.1}, "HSE06-D3(BJ) against r²SCAN+rVV10": {"on_each_member's_sign": {"agree": 2, "disagree": 0}, "on_each_pair's_order": {"agree": 1, "disagree": 0}, "mean_difference": -0.145, "mean_absolute_difference_as_percent_of_the_mean_size": 16.8, "mean_absolute_difference_in_changes_between_members_as_percent_of_their_mean_size": 121.1}}}, {"quantity": "the energy of the fastest reaction's top on the full layer, from the reactants, in eV"}, {"quantity": "the whole precursor's adsorption energy on the layer with one molecule missing, in eV", "methods_and_checks": ["Plane-wave PAW DFT on slabs in the DFT code. Learned potentials proposed the structures, r²SCAN+rVV10 converged them, and any other method is a single point on those. Energies have no zero-point terms. Each member has the fastest of its searched reactions, by transition-state theory at 250 °C and 10 Pa, so the sort can change along the series. A product can fall back until its by-product leaves, or until a further step uses it up, which is assumed to take a second. An H atom that splits off an arriving molecule on a metal is assumed not to return. The layer is one packing in a small periodic cell, on an ideal slab, and a missing molecule repeats in every cell. A real layer has a range of gaps, and boundaries and dirt, and can spread aside to make room. A co-reactant can also change it, as by hydrolysing a silane's remaining ligands. So these numbers don't say whether a real film grows. No barrier in a layer has been checked against a measurement. Forty cases on layers were searched again, from another seed and with twice the effort. In r²SCAN+rVV10, 76 bound states moved by 0.06 eV on average (5% of the binding), and three were lower by 0.2 to 0.9 eV. 126 reactions' tops moved by 0.15 eV (13% of their mean distance from the gas's level): 12 were lower by 0.2 to 1.3 eV, and 14 higher by 0.2 to 1.0. So the fastest rate at 250 °C moved over a hundredfold on 17 of 75 faces. Both searches share their potentials and their rules for sites, and can miss the same path. These are calculated steps on ideal slabs, and no forecast of whether or where a film grows, even where the methods agree. A rule that we built on such steps called 22 of 50 published cases of selective deposition rightly (44%), where always saying “no selectivity” gets 25."], "members": [{"member": "BuSH [butanethiol]", "r²SCAN+rVV10": -1.09, "rev-vdW-DF2": -0.9, "optB88-vdW": -1.21, "HSE06-D3(BJ)": -1.21}, {"member": "SiMe₃(NMe₂) [(dimethylamino)trimethylsilane]", "r²SCAN+rVV10": -1.75, "rev-vdW-DF2": -1.29, "optB88-vdW": -1.54, "HSE06-D3(BJ)": -1.97}], "agreement": {"margin": 0.1, "all methods": {"on_each_member's_sign": {"agree": 2, "disagree": 0}, "on_each_pair's_order": {"agree": 1, "disagree": 0}}, "rev-vdW-DF2 against r²SCAN+rVV10": {"on_each_member's_sign": {"agree": 2, "disagree": 0}, "on_each_pair's_order": {"agree": 1, "disagree": 0}, "mean_difference": 0.325, "mean_absolute_difference_as_percent_of_the_mean_size": 22.9, "mean_absolute_difference_in_changes_between_members_as_percent_of_their_mean_size": 40.9}, "optB88-vdW against r²SCAN+rVV10": {"on_each_member's_sign": {"agree": 2, "disagree": 0}, "on_each_pair's_order": {"agree": 1, "disagree": 0}, "mean_difference": 0.045, "mean_absolute_difference_as_percent_of_the_mean_size": 11.6, "mean_absolute_difference_in_changes_between_members_as_percent_of_their_mean_size": 50.0}, "HSE06-D3(BJ) against r²SCAN+rVV10": {"on_each_member's_sign": {"agree": 2, "disagree": 0}, "on_each_pair's_order": {"agree": 1, "disagree": 0}, "mean_difference": -0.17, "mean_absolute_difference_as_percent_of_the_mean_size": 12.0, "mean_absolute_difference_in_changes_between_members_as_percent_of_their_mean_size": 15.2}}}, {"quantity": "the energy of the fastest reaction's top on the layer with one molecule missing, from the reactants, in eV"}]}